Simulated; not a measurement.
{"material": "Fm-3m PbSe(110) on P2₁/c Ba₂TiO₄(10-1)", "family": "junctions of semiconductors and insulators", "design": {"substrate": "Ba2TiO4", "film": "PbSe", "fit": 1}, "method": "One abrupt interface between two stoichiometric slabs in vacuum, at 0 K, with the film strained to the substrate. Indices are on the axes of each space group's standard setting. Each crystal was relaxed beforehand in r²SCAN+rVV10 in VASP. The learned potential PET-MAD ranked its faces and endings, and with D3 chose the arrangement, and but for magnetic metals and some other magnets set the film's thinning and inner displacements and each slab's far face, which DFT holds as they are. r²SCAN+rVV10 in our DFT code (PAW, 480 eV, dipole correction) relaxed up to 6 Å on each side of the interface, and the same atoms of each slab alone, for up to three pairs of endings. The values are those of the pair with the highest work of separation less the cost of its two cuts, which is the potential's less what the bare slabs gain in DFT. Band edges are those of the unstrained bulk crystals in HSE06, plus any spin–orbit shift, lined up by the atoms' potentials in each slab's middle, and followed to the interface along any field there. The spin–orbit shifts of PbSe are HSE06's own, on that build. They're how far the whole zone's edges move, against the mean potential, when the coupling is turned on. The spin–orbit shifts of Ba₂TiO₄ are from r²SCAN in VASP.", "check_against_measurements": {"summary": "The valence offsets were compared with published measurements on 103 pairs, whatever face was measured, and the conduction offsets on 40, many of them derived from measured gaps. They were 0.91 and 0.93 eV off (root mean square). Half of the valence offsets were within 0.38 eV, but 19 missed by over 1 eV, and the worst by 3.9 eV. Sorted afterwards, those with a face that is said to be made neutral by a partly filled plane, or with a warning of a field, did no better than predicting no change, and those with a gap of over 6 eV were about 1.2 eV off. The work and the dipole are unchecked. About a fifth of the library was added after this comparison: most of its magnets, ordered alloys and semimetals, every crystal of over 24 atoms, and those with Pr, Nd or a noble gas.", "properties": {"valence offset": {"bar": "missed, with a mean error in a change of 0.92 eV, against a bar of 0.35 and 1.76 for predicting no change", "least_change_taken_as_resolved": "0.95 eV"}, "conduction offset": {"bar": "missed, with a mean error in a change of 0.70 eV, against a bar of 0.35 and 1.42 for predicting no change", "least_change_taken_as_resolved": "0.95 eV"}}}, "known_limit": "Our DFT code often warns that a k-mesh, which is shifted off Γ, lacks the crystal's symmetry. For 107 bulk crystals with that warning, the HSE06 gaps were within 0.1 eV of VASP's. Its effect on the slabs is untested.", "warnings": ["Only those faces of Ba₂TiO₄ that have small cells were tried, so it may have one of lower energy.", "Nothing tests how far the two crystals would react in time, or whether this interface could be grown. Other faces, endings or oxygen contents can give very different values."], "caution": "Some of these results are doubtful; see the notes after them.", "substrate": {"formula": "Ba2TiO4", "space_group": "P2_1/c", "lattice_lengths_A": [6.095, 7.654, 11.82], "face": "(10-1)", "cells_in_the_ending": 1, "outer_planes_before_relaxing": "O₂, O₂ at 1.2 Å, Ba₄Ti₂ at 1.5 Å, O₂ at 1.8 Å (the cut goes through a plane of O₄, and leaves it partly filled, with O₂)", "on_the_relaxed_bare_face": "each element's outermost atom lies at a depth of 0.0 Å for O, 0.5 Å for Ba and 1.2 Å for Ti", "hse06_gap_eV": 5.76, "r2scan_rvv10_gap_without_spin_orbit_coupling_eV": 4.77, "spin_orbit_coupling_included": true, "bare_ionisation_energy_eV": 6.06, "bare_electron_affinity_eV": 0.3}, "film": {"formula": "PbSe", "space_group": "Fm-3m", "lattice_lengths_A": [6.145, 6.145, 6.145], "face": "(110)", "cells_in_the_ending": 1, "outer_planes_before_relaxing": "PbSe, PbSe at 2.2 Å", "on_the_relaxed_bare_face": "each element's outermost atom lies at a depth of 0.0 Å for Se and 0.0 Å for Pb", "note": "The lattice lengths are the unstrained crystal's, and the bare levels the strained film's.", "hse06_gap_eV": 0.15, "r2scan_rvv10_gap_without_spin_orbit_coupling_eV": 0.57, "spin_orbit_coupling_included": true, "bare_ionisation_energy_eV": 4.63, "bare_electron_affinity_eV": 4.47}, "fit": "3 cells of PbSe(110) on 1 of Ba₂TiO₄(10-1), with [1-1-2] along [010], in 80.3 Å² and 150 atoms; the film is strained by +1.7% and −1.4% in the plane and +0.2% along its normal", "values": {"valence_offset_eV": 2.73, "conduction_offset_eV": -2.88, "work_of_separation_J_per_m2": 0.8, "shortest_distance_across_A": 2.29, "interface_dipole_eV": 1.29, "alignment": "straddling (type I), with the lower conduction edge in PbSe and the higher valence edge in PbSe"}, "standard_errors": {}, "definitions": {"valence_offset_eV": "The film's valence edge less the substrate's.", "conduction_offset_eV": "The film's conduction edge less the substrate's.", "work_of_separation_J_per_m2": "The energy to part the interface into two relaxed slabs, with the film still strained.", "shortest_distance_across_A": "The shortest distance between an atom of the substrate and one of the film.", "interface_dipole_eV": "How far joining raises the film's levels against the substrate's, from where a common vacuum level puts them."}, "search": ["the learned potential PET-MAD, with D3's dispersion, relaxed 32 placings, and has a work of separation of 0.79 J/m² for this one", "Ba₂TiO₄ ends, before relaxing and in one cell of its face, in O₂, O₂ at 1.2 Å, Ba₄Ti₂ at 1.5 Å, O₂ at 1.8 Å (the cut goes through a plane of O₄, and leaves it partly filled, with O₂)", "PbSe ends, before relaxing and in one cell of its face, in PbSe, PbSe at 2.2 Å"], "other_endings": [], "bonding": "shortest distance across 2.29 Å (Pb–O, the film's atom first); contacts within 1.17 times their covalent radii and 0.7 Å of both atoms' shortest: Pb–O 2.5 per nm² at 2.29–2.41 Å, Se–Ba 7.5 per nm² at 3.28–3.76 Å, Pb–Ba 1.2 per nm² at 3.87 Å", "structure": {"cell_A": [[7.654, 0.0, 0.0], [0.0, 10.497, 0.0], [0.0, 0.0, 56.0]], "symbols": "O O O O Ba Ba Ti Ti Ba Ba O O O O O O O O Ba Ba Ti Ti Ba Ba O O O O O O O O Ba Ba Ti Ti Ba Ba O O O O O O O O Ba Ba Ti Ti Ba Ba O O O O O O O O Ba Ba Ti Ti Ba Ba O O O O O O O O Ba Ba Ti Ti Ba Ba O O O O Pb Se Pb Se Pb Se Pb Se Pb Se Pb Se Pb Se Pb Se Pb Se Pb Se Pb Se Pb Se Pb Se Pb Se Pb Se Pb Se Pb Se Pb Se Pb Se Pb Se Pb Se Pb Se Pb Se Pb Se Pb Se Pb Se Pb Se Pb Se Pb Se Pb Se Pb Se Pb Se Pb Se", "substrate_atoms": 84, "positions_from_the_learned_potential_A": [[0.94, 0.41, 7.4], [4.83, 2.4, 7.52], [5.27, 5.27, 8.53], [3.7, 9.78, 8.13], [3.8, 7.31, 8.82], [6.05, 0.28, 8.35], [5.72, 3.52, 8.61], [1.97, 10.09, 8.62], [2.19, 2.6, 7.88], [0.02, 6.22, 9.05], [7.55, 3.46, 8.56], [1.31, 8.5, 9.19], [1.93, 0.83, 9.98], [5.3, 2.92, 10.27], [2.4, 5.77, 10.25], [5.89, 7.61, 10.31], [6.22, 10.44, 11.16], [7.56, 5.06, 11.47], [0.02, 2.29, 11.45], [4.98, 5.15, 11.62], [5.53, 8.81, 11.63], [1.67, 5.25, 11.81], [1.2, 8.9, 11.81], [3.81, 1.31, 11.83], [3.76, 8.92, 11.83], [2.44, 3.67, 12.26], [2.03, 6.48, 13.11], [6.31, 8.31, 13.21], [1.34, 0.73, 13.25], [5.62, 2.57, 13.34], [5.21, 5.36, 14.28], [3.91, 0.06, 14.54], [3.83, 7.77, 14.6], [6.45, 0.15, 14.65], [5.97, 3.74, 14.69], [2.14, 0.24, 14.81], [2.62, 3.82, 14.85], [0.0, 6.7, 14.89], [0.08, 3.91, 14.96], [1.38, 9.12, 15.21], [1.79, 1.41, 16.15], [5.17, 3.25, 16.25], [2.49, 6.16, 16.29], [5.86, 8.0, 16.39], [6.27, 0.29, 17.33], [7.57, 5.49, 17.58], [7.65, 2.7, 17.65], [5.03, 5.58, 17.69], [5.51, 9.17, 17.73], [1.69, 5.67, 17.85], [1.21, 9.25, 17.89], [3.82, 1.64, 17.94], [3.74, 9.34, 18.0], [2.44, 4.05, 18.26], [2.03, 6.84, 19.2], [6.31, 8.68, 19.29], [1.34, 1.09, 19.33], [5.62, 2.93, 19.43], [5.26, 5.71, 20.28], [3.86, 0.48, 20.61], [3.81, 8.09, 20.69], [6.43, 0.49, 20.69], [5.93, 4.11, 20.79], [2.1, 0.58, 20.92], [2.62, 4.1, 20.9], [7.63, 7.1, 20.92], [0.02, 4.33, 21.25], [1.34, 9.45, 21.28], [1.67, 1.79, 22.24], [5.13, 3.59, 22.34], [3.03, 6.18, 22.42], [5.77, 8.53, 22.35], [6.21, 0.72, 23.4], [0.46, 6.78, 23.58], [7.44, 3.0, 23.6], [5.55, 6.35, 24.14], [5.24, 9.69, 23.64], [2.06, 6.0, 23.92], [1.0, 9.31, 24.05], [3.64, 2.13, 24.0], [3.48, 10.02, 23.65], [1.93, 4.23, 24.36], [3.06, 6.77, 25.27], [5.83, 8.83, 25.12], [4.53, 8.63, 48.57], [7.36, 6.74, 48.6], [0.89, 8.54, 46.65], [5.98, 10.26, 46.64], [4.65, 8.56, 44.25], [7.35, 6.73, 44.24], [0.89, 8.52, 42.16], [6.0, 10.27, 42.16], [4.72, 8.52, 39.98], [7.27, 6.77, 39.98], [0.89, 8.52, 37.81], [6.0, 10.27, 37.81], [4.72, 8.52, 35.63], [7.27, 6.77, 35.63], [0.89, 8.52, 33.45], [6.0, 10.27, 33.45], [4.73, 8.5, 31.33], [7.32, 6.78, 31.28], [0.9, 8.48, 28.99], [5.99, 10.31, 28.98], [4.46, 8.54, 26.95], [7.5, 6.69, 27.02], [7.08, 1.63, 48.57], [2.25, 10.24, 48.6], [3.44, 1.54, 46.65], [0.88, 3.26, 46.64], [7.2, 1.57, 44.25], [2.24, 10.23, 44.24], [3.45, 1.52, 42.16], [0.89, 3.27, 42.16], [7.27, 1.52, 39.98], [2.17, 10.27, 39.98], [3.45, 1.52, 37.81], [0.89, 3.27, 37.81], [7.27, 1.52, 35.63], [2.17, 10.27, 35.63], [3.45, 1.52, 33.45], [0.89, 3.27, 33.45], [7.24, 1.57, 31.33], [2.29, 10.35, 31.22], [3.44, 1.53, 29.09], [0.84, 3.16, 29.07], [7.25, 1.51, 27.14], [2.25, 10.43, 26.91], [1.98, 5.13, 48.57], [4.81, 3.24, 48.6], [5.99, 5.04, 46.65], [3.43, 6.76, 46.64], [2.1, 5.06, 44.25], [4.8, 3.23, 44.24], [6.0, 5.02, 42.16], [3.45, 6.77, 42.16], [2.17, 5.02, 39.98], [4.72, 3.27, 39.98], [6.0, 5.02, 37.81], [3.45, 6.77, 37.81], [2.17, 5.02, 35.63], [4.72, 3.27, 35.63], [6.0, 5.02, 33.45], [3.45, 6.77, 33.45], [2.19, 5.04, 31.31], [4.75, 3.26, 31.34], [6.11, 5.06, 28.89], [3.43, 6.7, 29.21], [2.35, 5.12, 26.93], [5.22, 3.54, 26.48]], "relaxed_positions_A": [[0.94, 0.41, 7.4], [4.83, 2.4, 7.52], [5.27, 5.27, 8.53], [3.7, 9.78, 8.13], [3.8, 7.31, 8.82], [6.05, 0.28, 8.35], [5.72, 3.52, 8.61], [1.97, 10.09, 8.62], [2.19, 2.6, 7.88], [0.02, 6.22, 9.05], [7.55, 3.46, 8.56], [1.31, 8.5, 9.19], [1.93, 0.83, 9.98], [5.3, 2.92, 10.27], [2.4, 5.77, 10.25], [5.89, 7.61, 10.31], [6.22, 10.44, 11.16], [7.56, 5.06, 11.47], [0.02, 2.29, 11.45], [4.98, 5.15, 11.62], [5.53, 8.81, 11.63], [1.67, 5.25, 11.81], [1.2, 8.9, 11.81], [3.81, 1.31, 11.83], [3.76, 8.92, 11.83], [2.44, 3.67, 12.26], [2.03, 6.48, 13.11], [6.31, 8.31, 13.21], [1.34, 0.73, 13.25], [5.62, 2.57, 13.34], [5.21, 5.36, 14.28], [3.91, 0.06, 14.54], [3.83, 7.77, 14.6], [6.45, 0.15, 14.65], [5.97, 3.74, 14.69], [2.14, 0.24, 14.81], [2.62, 3.82, 14.85], [0.0, 6.7, 14.89], [0.08, 3.91, 14.96], [1.38, 9.12, 15.21], [1.79, 1.41, 16.15], [5.17, 3.25, 16.25], [2.49, 6.16, 16.29], [5.86, 8.0, 16.39], [6.27, 0.29, 17.33], [7.57, 5.49, 17.58], [7.65, 2.7, 17.65], [5.03, 5.58, 17.69], [5.51, 9.17, 17.73], [1.69, 5.67, 17.85], [1.21, 9.25, 17.89], [3.82, 1.64, 17.94], [3.74, 9.34, 18.0], [2.44, 4.05, 18.26], [2.03, 6.84, 19.2], [6.31, 8.68, 19.29], [1.34, 1.09, 19.33], [5.62, 2.93, 19.43], [5.26, 5.72, 20.28], [3.86, 0.51, 20.6], [3.82, 8.11, 20.68], [6.43, 0.49, 20.68], [5.93, 4.12, 20.79], [2.1, 0.58, 20.92], [2.61, 4.12, 20.92], [7.64, 7.09, 20.9], [0.02, 4.33, 21.22], [1.35, 9.44, 21.24], [1.66, 1.78, 22.24], [5.13, 3.61, 22.35], [3.05, 6.23, 22.42], [5.81, 8.53, 22.33], [6.21, 0.72, 23.4], [0.44, 6.74, 23.56], [7.46, 3.01, 23.6], [5.52, 6.32, 24.1], [5.25, 9.67, 23.61], [2.07, 6.0, 23.9], [0.98, 9.29, 24.02], [3.65, 2.09, 23.98], [3.49, 9.96, 23.57], [1.98, 4.22, 24.26], [3.05, 6.76, 25.28], [5.82, 8.82, 25.11], [4.56, 8.61, 48.53], [7.39, 6.73, 48.56], [0.91, 8.53, 46.61], [6.01, 10.25, 46.6], [4.68, 8.55, 44.21], [7.38, 6.72, 44.21], [0.92, 8.51, 42.12], [6.03, 10.26, 42.12], [4.75, 8.51, 39.95], [7.3, 6.76, 39.95], [0.92, 8.51, 37.77], [6.03, 10.26, 37.77], [4.75, 8.51, 35.59], [7.3, 6.76, 35.59], [0.92, 8.51, 33.41], [6.03, 10.26, 33.41], [4.74, 8.51, 31.29], [7.35, 6.8, 31.24], [0.91, 8.47, 28.96], [6.0, 10.27, 29.0], [4.46, 8.55, 26.92], [7.48, 6.7, 26.98], [7.11, 1.62, 48.53], [2.28, 10.23, 48.56], [3.47, 1.53, 46.61], [0.9, 3.25, 46.6], [7.23, 1.55, 44.21], [2.27, 10.22, 44.21], [3.47, 1.51, 42.12], [0.92, 3.26, 42.12], [7.3, 1.51, 39.95], [2.2, 10.26, 39.95], [3.47, 1.51, 37.77], [0.92, 3.26, 37.77], [7.3, 1.51, 35.59], [2.2, 10.26, 35.59], [3.47, 1.51, 33.41], [0.92, 3.26, 33.41], [7.26, 1.56, 31.3], [2.29, 10.33, 31.2], [3.44, 1.55, 29.06], [0.85, 3.17, 29.08], [7.25, 1.51, 27.16], [2.27, 10.53, 26.81], [2.01, 5.12, 48.53], [4.83, 3.23, 48.56], [6.02, 5.03, 46.61], [3.46, 6.75, 46.6], [2.12, 5.05, 44.21], [4.82, 3.22, 44.21], [6.03, 5.01, 42.12], [3.47, 6.76, 42.12], [2.2, 5.01, 39.95], [4.75, 3.26, 39.95], [6.03, 5.01, 37.77], [3.47, 6.76, 37.77], [2.2, 5.01, 35.59], [4.75, 3.26, 35.59], [6.03, 5.01, 33.41], [3.47, 6.76, 33.41], [2.21, 5.03, 31.29], [4.77, 3.26, 31.32], [6.1, 5.06, 28.87], [3.45, 6.69, 29.18], [2.35, 5.13, 26.91], [5.18, 3.56, 26.48]], "largest_force_eV_per_A": 0.071}, "notes_on_the_results": {"warnings": ["Ba₂TiO₄'s bare levels, and so the dipole, are those of its partly filled plane, and may be far from a real surface's. So may the line-up, where the crystals hardly bond.", "Spin–orbit coupling may close or invert PbSe's gap, so its edges may be out by a few tenths of an eV.", "Alone, the slab of Ba₂TiO₄ has rearranged, moving an atom of Ba by 1.3 Å. Its bare levels are that slab's, and the work is measured against it.", "The comparison with measurements had no search of the whole zone, and took every spin–orbit shift from r²SCAN, so it doesn't test how the edges of PbSe are found here."]}, "run_times": ["structure search with the learned potential PET-MAD and D3 (150 atoms): 287 s on 16 vCPUs (AMD EPYC).", "r²SCAN+rVV10 potentials and edges of a bulk crystal in our DFT code, 2 runs (2 to 28 atoms): 4 to 15 s each on 16 vCPUs (AMD EPYC).", "HSE06 band edges of a bulk crystal in our DFT code (28 atoms): 9 s on 60 vCPUs (AMD EPYC).", "HSE06 band edges of a bulk crystal in our DFT code (2 atoms): 6 s on 16 vCPUs (AMD EPYC).", "r²SCAN+rVV10 relaxation of a slab in our DFT code, 3 runs (66 to 150 atoms): 60 to 1,393 s each on 16 vCPUs (Intel Xeon).", "r²SCAN+rVV10 single point of a slab in our DFT code, 3 runs (66 to 150 atoms): 53 to 976 s each on 16 vCPUs (Intel Xeon).", "HSE06 band edges of Ba₂TiO₄, at listed points and over the zone, in our DFT code (28 atoms): 31 s on 16 vCPUs (AMD EPYC).", "HSE06 band edges of PbSe, at listed points and over the zone, in our DFT code (2 atoms): 9 s on 16 vCPUs (Intel Xeon).", "HSE06 band edges of PbSe over the zone, without and with spin–orbit coupling, each started from r²SCAN, in our DFT code (2 atoms): 41 s on 16 vCPUs (Intel Xeon)."]}